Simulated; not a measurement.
{"formula": "InGeF5", "space_group": "Immm", "property": "infrared spectrum", "method": {"name": "r²SCAN, from the harmonic vibrations at Γ and the Born charges", "program": "dft", "known_error": "In our tests of r²SCAN on 200 measured infrared and Raman lines of 41 crystals, half of the frequencies were within 1.6% and nine in ten within 7%, soft ones worst, but no intensity was compared with a measurement."}, "notes": ["By symmetry, the optical modes are 2Ag + B1g + B2g + 2B3g, seen in Raman spectra alone; and 4B1u + 4B2u + 4B3u, seen in infrared spectra alone.", "Only a few kinds of bond are examined in naming a mode's motion, so it may also stretch others.", "The lines are at their harmonic, transverse frequencies, and a negative one is imaginary. Stability away from Γ wasn't calculated. Intensities are areas, averaged over directions and for a mole of the formula as it's written. A relative one has the largest as 100, and is null where symmetry forbids the line. Brackets give the direction of the field that is absorbed. Only the main shares of the kinetic energy are given.", "The remaining notes are on the crystal's structure and ground state.", "The gap of a halide in r²SCAN is typically 25 to 35% too narrow, by our tests."], "caution": "Some of these results are doubtful; see the notes after them.", "values": {"infrared_active_lines": 12, "strongest_line_cm-1": null, "as_calculated_for_the_unstable_structure": {"strongest_line_cm-1": 368, "its_intensity_km_per_mol": 738, "total_intensity_km_per_mol": 2700, "highest_polar_longitudinal_frequency_cm-1": 634, "lines": [{"frequency_cm-1": -206, "symmetry": "B3u (∥ a)", "relative_intensity": 71, "raman_active": false, "kinetic_energy": "F 63%, Ge 36%", "motion": "stretches Ge–F"}, {"frequency_cm-1": 15, "symmetry": "B3g", "relative_intensity": null, "raman_active": true, "kinetic_energy": "F 100%"}, {"frequency_cm-1": 16, "symmetry": "B2u (∥ b)", "relative_intensity": 12, "raman_active": false, "kinetic_energy": "F 80%, Ge 20%"}, {"frequency_cm-1": 78, "symmetry": "B2u (∥ b)", "relative_intensity": 10, "raman_active": false, "kinetic_energy": "F 72%, Ge 28%"}, {"frequency_cm-1": 80, "symmetry": "B1u (∥ c)", "relative_intensity": 32, "raman_active": false, "kinetic_energy": "F 80%, Ge 20%"}, {"frequency_cm-1": 91, "symmetry": "B3u (∥ a)", "relative_intensity": 1, "raman_active": false, "kinetic_energy": "F 55%, Ge 36%"}, {"frequency_cm-1": 123, "symmetry": "B2g", "relative_intensity": null, "raman_active": true, "kinetic_energy": "F 100%"}, {"frequency_cm-1": 136, "symmetry": "B3u (∥ a)", "relative_intensity": 20, "raman_active": false, "kinetic_energy": "F 58%, In 40%"}, {"frequency_cm-1": 140, "symmetry": "B1g", "relative_intensity": null, "raman_active": true, "kinetic_energy": "F 100%", "motion": "stretches Ge–F"}, {"frequency_cm-1": 163, "symmetry": "B1u (∥ c)", "relative_intensity": 26, "raman_active": false, "kinetic_energy": "F 80%"}, {"frequency_cm-1": 183, "symmetry": "B2u (∥ b)", "relative_intensity": 2, "raman_active": false, "kinetic_energy": "In 39%, F 34%, Ge 27%"}, {"frequency_cm-1": 194, "symmetry": "B3g", "relative_intensity": null, "raman_active": true, "kinetic_energy": "F 100%"}, {"frequency_cm-1": 208, "symmetry": "B1u (∥ c)", "relative_intensity": 14, "raman_active": false, "kinetic_energy": "Ge 42%, F 30%, In 28%"}, {"frequency_cm-1": 368, "symmetry": "B1u (∥ c)", "relative_intensity": 100, "raman_active": false, "kinetic_energy": "F 76%, In 22%", "motion": "stretches In–F"}, {"frequency_cm-1": 389, "symmetry": "Ag", "relative_intensity": null, "raman_active": true, "kinetic_energy": "F 100%", "motion": "stretches In–F and Ge–F"}, {"frequency_cm-1": 408, "symmetry": "B2u (∥ b)", "relative_intensity": 48, "raman_active": false, "kinetic_energy": "F 80%, In 20%", "motion": "stretches In–F"}, {"frequency_cm-1": 516, "symmetry": "Ag", "relative_intensity": null, "raman_active": true, "kinetic_energy": "F 100%", "motion": "stretches In–F and Ge–F"}, {"frequency_cm-1": 594, "symmetry": "B3u (∥ a)", "relative_intensity": 31, "raman_active": false, "kinetic_energy": "F 90%", "motion": "stretches In–F"}]}}, "structure": {"cell": {"a": 4.098, "b": 6.768, "c": 8.292}, "sites": [["In", "2a", 0, 0, 0], ["Ge", "2c", 0.5, 0.5, 0], ["F", "2b", 0, 0.5, 0.5], ["F", "4g", 0, 0.307, 0], ["F", "4i", 0, 0, 0.2502]], "relaxed_in": "r²SCAN", "starting_structure": "a guess, made by putting other elements into a known structure and scaling its cell"}, "ground_state": {"method": "r²SCAN", "program": "dft", "energy_above_hull_meV_per_atom": 145, "magnetic_order": "none"}, "notes_on_the_results": {"notes": ["No line or strength counts as a value, since the structure is unstable.", "The Born charges, as means over directions and each element's atoms, are 3.51 for In, 3.19 for Ge and −1.34 for F. A line's dipole needn't follow from the mean Born charges, since their principal values run from 1.80 to 4.06 for Ge and from −2.91 to −0.51 for F.", "An imaginary frequency means that in r²SCAN the crystal would distort along that vibration. Moving the atoms along the vibration at 206i cm⁻¹ would lower the space group to Imm2."]}, "run_times": {"this_property": ["r²SCAN DFPT Γ-point phonons, permittivity and Born charges with their ground state (7 atoms, 96 k-points, further k-points of its own for the field's response): 27 s on 16 vCPUs (Intel Xeon)."]}}